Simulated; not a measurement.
{"property": "nucleation of a metal on a surface: a small cluster, flat against heaped", "metal": "Ru", "atoms": 4, "substrate": "bare TiN(111), ending in Ti", "series": ["Ru clusters on bare TiN(111), ending in Ti, by the number of atoms", "Clusters of 4 atoms on bare TiN(111), ending in Ti, by the metal", "Clusters of 4 Ru atoms, by the substrate"], "slab": "The slab was cut from the bulk crystal, with 7 atomic layers, of which 4 are Ti. The lowest 3 are held at the bulk's places. A held layer of O covers its back. Its cell has 96 atoms. This slab's lowest state is magnetic in r²SCAN+rVV10, and more weakly so in RPBE, which wasn't checked against a measurement.", "method": "Plane-wave PAW DFT, with a dipole correction, a 3×3 k-mesh and 0.15 eV of Gaussian smearing, from which the energies are extrapolated to none. PBEsol (cutoff 510 eV) chose the structures. r²SCAN+rVV10 (570 eV) and RPBE (510 eV) relaxed those again wherever they give a value, with no wider search. All are on r²SCAN+rVV10's lattice. In the DFT code each final energy had a search for lower electronic states with collinear spins, which doesn't try every magnetic order. There is no spin–orbit, zero-point or thermal term, and no vibrations were calculated. The free atom is in each method's lowest state, which needn't be the real atom's.", "search": "The learned potentials PET-MAD-S v1.6.0 and PET-OMat-S v1.0.0 (with D3) and a third one relaxed 450 random, grown and altered starts, and any that split or came within 4.3 Å of its periodic image was dropped. PBEsol at 450 eV on a 2×2 k-mesh shifted off Γ began to relax 12 of their low structures, and went on with 5, of which 2 had the full settings. A potential also chose some of the relaxations' steps, but every structure here ends on DFT's own forces (at most 0.06 eV/Å, or 0.08 in the other relaxed methods).", "definitions": "A cluster is heaped if an atom sits on top of others, or stands over 1.2 Å above one and clearly further from the slab, so an upright one counts. Any other is called flat, and can be tilted, puckered or even three-dimensional. Either may be a saddle. One under which a bond of the slab has parted counts apart, as reacted. Reactions, alloying and defects weren't searched for. But for their difference, the energies are of the lower of flat and heaped, and a positive binding is a gain.", "known_errors": "This method missed our own marks against measurements. In r²SCAN+rVV10, dimers' binding on metals had a median error of 47% (0.09 eV; always guessing the measured median gives 34%), too strong in 6 of 14, with the right sign in 10 of 11 changes over 0.1 eV. Lone atoms' binding, nearly all on metals, had a median error of 26% (0.53 eV; always guessing the measured median gives 15%), too strong in 21 of 26, with the right sign in 48 of 62 changes over 0.1 eV. Whether the flat cluster of six is the lower gave the observed wetting in 50 of 59 pairs, and wrongly said 'wets' in 9 and 'does not wet' in 0, while guessing that metals alone are wetted gets 50. No nitride, silica or passivated face was among these. A search of twice the effort from another seed, on 25 random pairs of this sort, ended over 0.1 eV lower for 8 of 129 structures and as much higher for 1 (by at most 1.2 eV, or 11% of that one's binding against free atoms). It found 6 forms that the first hadn't, and missed 3. With a denser mesh (and a metal one layer thicker) or a wider sheet, the binding per atom of 12 clusters of four against free atoms moved by at most 0.09 eV (2%). Heaped less flat moved by at most 0.11 eV (10% of its mean size), but for one case whose new search missed the lowest heap, by 2.0 eV.", "doubts": ["Some of these results are doubtful; see the notes after them."], "energies_eV": {"binding per atom, against lone adatoms": {"PBEsol": -0.01, "r²SCAN+rVV10": 0.06, "RPBE": -0.05}, "binding of the last atom, against a lone adatom": {"PBEsol": -0.09, "r²SCAN+rVV10": 0.08, "RPBE": -0.11}, "energy per atom over the bulk metal": {"PBEsol": 0.4, "r²SCAN+rVV10": 0.28, "RPBE": 0.03}, "binding per atom, against free atoms": {"PBEsol": 7.37, "r²SCAN+rVV10": 6.39, "RPBE": 5.94}, "binding against two clusters, of 2 and 2 atoms": {"PBEsol": -0.02, "r²SCAN+rVV10": 0.21, "RPBE": 0.01}}, "agreement_on_the_sign": {"binding per atom, against lone adatoms": "the methods disagree"}, "forms_not_found": {"heaped": "Of the heaped structures that PBEsol followed, 3 became flat."}, "structures_in_PBEsol": {"surface_cell_ang": [[10.35, 0.0], [-5.17, 8.96]], "flat": {"shape": "a line", "raised_atoms": 0, "distances_between_neighbours_ang": [2.95, 2.98, 2.98], "each_atom's_nearest_in_the_slab_ang": ["Ti 2.31, Ti 2.42, Ti 2.45", "Ti 2.31, Ti 2.42, Ti 2.45", "Ti 2.33, Ti 2.41, Ti 2.42", "Ti 2.33, Ti 2.41, Ti 2.42"], "heights_over_the_clean_slab's_highest_atom_but_H_ang": [1.78, 1.78, 1.78, 1.78], "largest_move_of_a_slab_atom_but_H_ang": 0.12, "bader_charge_e": -3.81, "atoms'_Hirshfeld_moments_muB": [0.0, 0.0, 0.0, 0.0], "moment_of_the_cell_muB": 0.0, "work_function_eV": 4.24, "binding_within_the_cluster_lifted_off_and_frozen_eV": 5.19, "binding_of_that_frozen_cluster_to_the_slab_eV": 24.29, "distance_to_its_periodic_image_ang": 5.2, "atoms_from_its_middle_ang": ["Ru 0.00 1.48 0.00", "Ru 0.00 -1.48 0.00", "Ru 0.00 -4.46 0.00", "Ru 0.00 4.46 0.00"], "nearest_slab_atoms_ang": ["Ti -1.54 -1.50 -1.72", "Ti -1.54 1.49 -1.72", "Ti -1.57 -4.48 -1.73", "Ti -1.57 4.48 -1.73", "Ti 0.89 5.87 -1.74", "Ti 0.89 -5.87 -1.74", "Ti 0.86 0.00 -1.71", "Ti 0.86 2.99 -1.72", "Ti 0.86 -2.99 -1.72", "N -0.80 5.97 -2.88", "N -0.80 -5.97 -2.88", "N -0.78 0.00 -2.91", "N -0.79 -2.99 -2.91", "N -0.79 2.99 -2.91"]}}, "lone_adatom": {"binding_against_the_free_atom_eV": {"PBEsol": 7.38, "r²SCAN+rVV10": 6.33, "RPBE": 5.99}, "in_PBEsol": {"each_atom's_nearest_in_the_slab_ang": ["Ti 2.38, Ti 2.38, Ti 2.39"], "heights_over_the_clean_slab's_highest_atom_but_H_ang": [1.77], "largest_move_of_a_slab_atom_but_H_ang": 0.1, "bader_charge_e": -1.08, "atoms'_Hirshfeld_moments_muB": [-0.1], "moment_of_the_cell_muB": 2.9, "work_function_eV": 4.47}}, "free_atom's_unpaired_electrons": {"PBEsol": 4.0, "r²SCAN+rVV10": 4.0, "RPBE": 4.0}, "bulk_metal_cohesive_energy_eV": {"PBEsol": 7.77, "r²SCAN+rVV10": 6.67, "RPBE": 5.98}, "clean_slab_in_PBEsol": {"work_function_eV": 4.6}, "other_runs": "Those of the lone adatom, the clean slab and the other references are in this pair's record of two atoms, and each smaller cluster's in its own.", "notes_on_the_results": {"doubts": ["Under the lone adatom, the slab's own moment changed by -4 μB in PBEsol.", "Under the flat cluster of 3, the slab's own moment changed by -7 μB in PBEsol.", "Under the flat cluster, the slab's own moment changed by -7 μB in PBEsol.", "With 4 Ru a learned potential gave a lower structure that came too near its periodic image, such as an endless chain, so a larger cell may hold a lower and longer shape.", "The program questioned the state or energy of the lone adatom in PBEsol (unconfirmed_state), the lone adatom in r²SCAN+rVV10 (unconfirmed_state) and the lone adatom in RPBE (unconfirmed_state).", "The clean slab is magnetic in PBEsol, r²SCAN+rVV10 and RPBE, which may be an artefact, and the energies there include whatever of that magnetism the metal quenches."]}, "run_times": ["relaxations with a learned potential, and not DFT, 4 runs (100 atoms): 1 to 16 s each on one shared H100.", "search for a cluster's structures on the learned potential PET-MAD-S v1.6.0 (100 atoms): 772 s on 8 vCPUs (AMD EPYC).", "search for a cluster's structures on the learned potential PET-OMat-S v1.0.0 (100 atoms): 742 s on 8 vCPUs (AMD EPYC).", "PBEsol points of a first look at a cluster, in the DFT code, 4 runs (100 atoms): 137 to 210 s each on 16 vCPUs (AMD EPYC).", "PBEsol points of a first look at a cluster (first steps chosen on PET-MAD-S v1.6.0, corrected to them), in the DFT code, 5 runs (100 atoms): 179 to 227 s each on 16 vCPUs (AMD EPYC).", "PBEsol points of a first look at a cluster (first steps chosen on PET-OMat-S v1.0.0, corrected to them), in the DFT code, 3 runs (100 atoms): 147 to 196 s each on 16 vCPUs (AMD EPYC).", "PBEsol points that relax a cluster, in the DFT code (100 atoms): 70 s on 16 vCPUs (AMD EPYC).", "PBEsol points that relax a cluster (first steps chosen on PET-MAD-S v1.6.0, corrected to them), in the DFT code (100 atoms): 989 s on 16 vCPUs (AMD EPYC).", "PBEsol points that relax a cluster, with the search for lower states (first steps chosen on PET-MAD-S v1.6.0, corrected to them), in the DFT code, 2 runs (100 atoms): 295 to 308 s each on 32 vCPUs (AMD EPYC).", "r²SCAN+rVV10 points that relax a cluster, with the search for lower states (first steps chosen on PET-MAD-S v1.6.0, corrected to them), in the DFT code (100 atoms): 892 s on 32 vCPUs (AMD EPYC).", "RPBE points that relax a cluster, with the search for lower states (first steps chosen on PET-MAD-S v1.6.0, corrected to them), in the DFT code (100 atoms): 465 s on 32 vCPUs (AMD EPYC).", "PBEsol single points of a cluster lifted off its slab, with the search for lower states, in the DFT code (4 atoms): 304 s on 8 vCPUs (AMD EPYC)."]}